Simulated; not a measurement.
{"formula": "CoPTe", "space_group": "Pca2_1", "property": "Bader charges", "method": {"name": "r²SCAN, with Bader's analysis of the density", "program": "our DFT code", "known_error": "In our tests on over 100 crystals, our DFT code's and VASP's mean charges of an element differed by 0.01 e in the median, and by about 0.3 e at most, in perchlorates, where our DFT code's match a calculation with all the electrons."}, "notes": ["A Bader charge is not an oxidation state: in a salt it's usually smaller, and in an alloy it also counts how the atoms share the space.", "Our own script averages the atoms' charges, and gives any maximum of the density on a bond between two like atoms of a non-metal or metalloid to those atoms.", "The values leave out spin–orbit coupling."], "caution": "The crystal's structure or ground state is in some doubt; see the notes after the results.", "values": {"mean_charges_e": {"Co": 0.22, "P": -0.27, "Te": 0.04}, "mean_basin_volumes_Å3": {"Co": 11.3, "P": 16.7, "Te": 22.1}}, "structure": {"cell": {"a": 5.842, "b": 5.865, "c": 5.846}, "sites": [["Co", "4a", -0.0196, 0.2782, 0], ["P", "4a", 0.1271, 0.6148, 0.1336], ["Te", "4a", 0.1193, 0.139, 0.3858]], "relaxed_in": "r²SCAN", "starting_structure": "a guess, made by putting other elements into a known structure and scaling its cell"}, "ground_state": {"method": "r²SCAN", "program": "our DFT code", "energy_above_hull_meV_per_atom": 113, "magnetic_order": "none"}, "notes_on_the_results": {"notes": ["The remaining notes are on the crystal's structure and ground state.", "Another structure of this formula, one built by analogy with a form of CoPSe, in space group Pbca, lies 58 meV per atom below the crystal.", "Without spin–orbit coupling, a narrow gap in r²SCAN of a compound of Sb, Te, Hg or Tl can be too wide as well as too narrow."]}, "run_times": {"this_property": ["Our DFT code, r²SCAN single point with Bader charges (12 atoms, 200 k-points): 41 s on 4 vCPUs (AMD EPYC)."]}}